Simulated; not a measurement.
{"series": "On chlorides, heavier halides and chlorinated surfaces, a metal atom takes 1 CO", "what_changes": "the surface", "about": "These values are gathered from the members' own records, and the series may have further members that aren't given here. A pair of members is compared in the methods that have both. The methods disagree on it if two put it in opposite orders, each by more than any stated margin, and it's otherwise too close to tell if one is within that margin. Signs are counted likewise. A percentage is null where the mean size is within the margin. Agreement between methods doesn't show that they're right.", "quantities": [{"quantity": "the energy to take up the last ligand, in eV"}, {"quantity": "the energy for the atom to leave with its ligands, in eV"}, {"quantity": "the energy of the whole removal from this site, in eV"}, {"quantity": "the energy of the whole removal from the bulk crystal, in eV", "methods_and_checks": ["A model of a step in thermal atomic layer etching. Materials and reagents are varied systematically, so this pair needn't be a known or workable etch. Each value is the energy of its equation's right side less the left, so a large positive one is a very unfavourable step. What isn't in square brackets is a gas. Each gas is the one written molecule, though some would condense or form dimers, as those of Al and Ga do strongly. Plane-wave PAW DFT, with no zero-point terms. Learned potentials proposed the structures, r²SCAN+rVV10 converged them, and any other method is a single point on those. RPBE has no dispersion term, so can put a state that dispersion binds, as it does a large adsorbed molecule, far too high. This sort of step hasn't been checked against measurements on surfaces. With two or more ligands on the atom, one search alone can miss a far lower form. "], "members": [{"member": "AgCl(100)", "note": "[Ag's share of the crystal] + CO → AgCl(CO). It doesn't depend on the face. Its own record lists a doubt.", "r²SCAN+rVV10": 1.04, "HSE06-D3(BJ)": 1.22, "rev-vdW-DF2": 0.66, "RPBE": -0.1, "ωB97M-V": 1.38}, {"member": "CoCl₂(10-14)", "note": "[Co's share of the crystal] + CO → CoCl₂(CO). In r²SCAN+rVV10 another spin of CoCl₂(CO) lies within 0.3 eV, which the other methods didn't calculate and may prefer. The Co ion's spin changes, on which methods differ much. It doesn't depend on the face.", "r²SCAN+rVV10": 1.51, "HSE06-D3(BJ)": 2.28, "rev-vdW-DF2": 0.69, "RPBE": -0.05, "ωB97M-V": 2.6}, {"member": "CoCl₂(10-14) with one added CoCl₂ unit", "note": "[Co's share of the crystal] + CO → CoCl₂(CO). In r²SCAN+rVV10 another spin of CoCl₂(CO) lies within 0.3 eV, which the other methods didn't calculate and may prefer. The Co ion's spin changes, on which methods differ much. It doesn't depend on the face.", "r²SCAN+rVV10": 1.51, "HSE06-D3(BJ)": 2.28, "rev-vdW-DF2": 0.69, "RPBE": -0.05, "ωB97M-V": 2.6}, {"member": "CuBr(110)", "note": "[Cu's share of the crystal] + CO → CuBr(CO). It doesn't depend on the face. Its own record lists a doubt.", "r²SCAN+rVV10": 0.36, "HSE06-D3(BJ)": 0.86, "ωB97M-V": 0.81}, {"member": "CuCl(110)", "note": "[Cu's share of the crystal] + CO → CuCl(CO). It doesn't depend on the face. Its own record lists a doubt.", "r²SCAN+rVV10": 0.31, "HSE06-D3(BJ)": 0.72, "rev-vdW-DF2": 0.08, "RPBE": -0.6, "ωB97M-V": 0.73}, {"member": "CuCl₂(001)", "note": "[Cu's share of the crystal] + CO → CuCl₂(CO). It doesn't depend on the face.", "r²SCAN+rVV10": 1.21, "HSE06-D3(BJ)": 1.51, "rev-vdW-DF2": 0.93, "RPBE": 0.08}, {"member": "CuI(110)", "note": "[Cu's share of the crystal] + CO → CuI(CO). It doesn't depend on the face. Its own record lists a doubt.", "r²SCAN+rVV10": 0.58, "HSE06-D3(BJ)": 1.17, "rev-vdW-DF2": 0.39, "RPBE": -0.3, "ωB97M-V": 1.03}, {"member": "FeCl₂(10-14)", "note": "[Fe's share of the crystal] + CO → FeCl₂(CO). It doesn't depend on the face. Its own record lists a doubt.", "r²SCAN+rVV10": 1.2, "HSE06-D3(BJ)": 1.66, "rev-vdW-DF2": 0.92, "RPBE": -0.04}, {"member": "LaCl₃(10-10)", "note": "[La's share of the crystal] + CO → LaCl₃(CO). It doesn't depend on the face.", "r²SCAN+rVV10": 2.98, "HSE06-D3(BJ)": 3.16, "rev-vdW-DF2": 2.69, "RPBE": 1.2, "ωB97M-V": 3.32}, {"member": "MgCl₂(10-14)", "note": "[Mg's share of the crystal] + CO → MgCl₂(CO). It doesn't depend on the face.", "r²SCAN+rVV10": 2.22, "HSE06-D3(BJ)": 2.33, "rev-vdW-DF2": 1.99, "RPBE": 1.21, "ωB97M-V": 2.31}, {"member": "MnCl₂(10-14)", "note": "[Mn's share of the crystal] + CO → MnCl₂(CO). It doesn't depend on the face.", "r²SCAN+rVV10": 1.9, "HSE06-D3(BJ)": 2.07, "rev-vdW-DF2": 1.53, "ωB97M-V": 2.15}, {"member": "NiCl₂(10-14)", "note": "[Ni's share of the crystal] + CO → NiCl₂(CO). In r²SCAN+rVV10 another spin of NiCl₂(CO) lies within 0.3 eV, which the other methods didn't calculate and may prefer. It doesn't depend on the face.", "r²SCAN+rVV10": 1.73, "HSE06-D3(BJ)": 1.98, "rev-vdW-DF2": 1.18, "RPBE": 0.24, "ωB97M-V": 2.22}, {"member": "NiCl₂(10-14) with one added NiCl₂ unit", "note": "[Ni's share of the crystal] + CO → NiCl₂(CO). In r²SCAN+rVV10 another spin of NiCl₂(CO) lies within 0.3 eV, which the other methods didn't calculate and may prefer. It doesn't depend on the face.", "r²SCAN+rVV10": 1.73, "HSE06-D3(BJ)": 1.98, "rev-vdW-DF2": 1.18, "RPBE": 0.24, "ωB97M-V": 2.22}, {"member": "α-PdCl₂(110)", "note": "[Pd's share of the crystal] + CO → PdCl₂(CO). It doesn't depend on the face.", "r²SCAN+rVV10": 1.11, "HSE06-D3(BJ)": 1.35, "rev-vdW-DF2": 0.88, "RPBE": -0.09}, {"member": "δ-ZnCl₂(100)", "note": "[Zn's share of the crystal] + CO → ZnCl₂(CO). It doesn't depend on the face.", "r²SCAN+rVV10": 1.39, "HSE06-D3(BJ)": 1.43, "rev-vdW-DF2": 1.18, "RPBE": 0.43, "ωB97M-V": 1.42}]}]}